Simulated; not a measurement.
{"series": "Local modes of Li_Ga–Si_Ga(-1) across hosts", "what_changes": "the host", "about": "These values are gathered from the members' own records, and the series may have further members that aren't given here. A pair of members is compared in the methods that have both. The methods disagree on it if two put it in opposite orders, each by more than any stated margin, and it's otherwise too close to tell if one is within that margin. Signs are counted likewise. A percentage is null where the mean size is within the margin. Agreement between methods doesn't show that they're right.", "quantities": [{"quantity": "the harmonic wavenumber of the highest local vibrational mode of the defect's light atoms and their neighbours, in cm⁻¹", "methods_and_checks": ["Plane-wave PAW DFT in VASP, by finite displacements, in cells of 64 to 224 sites. Each method relaxes the defect itself, on one fixed lattice. A mode counts as local only outside the host's phonon bands, so a defect with none may still vibrate faster than one whose mode lies in a gap between them. Another method's value is for the mode that is highest in r²SCAN, though it may not be that method's own highest. It's r²SCAN's value times their ratio, which may be from a smaller cell or fewer k-points. A small v is a vacancy. For modes of heavier atoms, r²SCAN passed a check against 45 measured lines in semiconductors, with none in an oxide. It found no mode for one. Its harmonic values of the rest were 2.0% off on average and 9% at worst, and its changes between defects in one host were 8% off, with the right sign in 269 of the 270 that were over 3%. HSE06 was about 2% off, and PBEsol and RPBE 3 to 4% too low."], "members": [{"member": "wurtzite GaN", "note": "In r²SCAN it lies 18% above the host's phonon bands. The light atom with the largest share is Si (23%), which is nearest to N at 1.72 Å and N at 1.79 Å. The defect's other atoms may have a mode that lies higher, and above the bands.", "r²SCAN": 874.0, "HSE06": 876.0, "PBEsol": 853.0, "RPBE": 863.0}, {"member": "β-Ga₂O₃", "note": "In r²SCAN it lies 20% above the host's phonon bands. The light atom with the largest share is Si (38%), which is nearest to O at 1.61 Å and O at 1.65 Å.", "r²SCAN": 974.0, "HSE06": 986.0, "PBEsol": 951.0, "RPBE": 950.0}], "agreement": {"margin": 10.0, "all methods": {"on_each_member's_sign": {"agree": 2, "disagree": 0}, "on_each_pair's_order": {"agree": 1, "disagree": 0}}, "HSE06 against r²SCAN": {"on_each_member's_sign": {"agree": 2, "disagree": 0}, "on_each_pair's_order": {"agree": 1, "disagree": 0}, "mean_difference": 7.0, "mean_absolute_difference_as_percent_of_the_mean_size": 0.8, "mean_absolute_difference_in_changes_between_members_as_percent_of_their_mean_size": 10.0}, "PBEsol against r²SCAN": {"on_each_member's_sign": {"agree": 2, "disagree": 0}, "on_each_pair's_order": {"agree": 1, "disagree": 0}, "mean_difference": -22.0, "mean_absolute_difference_as_percent_of_the_mean_size": 2.4, "mean_absolute_difference_in_changes_between_members_as_percent_of_their_mean_size": 2.0}, "RPBE against r²SCAN": {"on_each_member's_sign": {"agree": 2, "disagree": 0}, "on_each_pair's_order": {"agree": 1, "disagree": 0}, "mean_difference": -17.5, "mean_absolute_difference_as_percent_of_the_mean_size": 1.9, "mean_absolute_difference_in_changes_between_members_as_percent_of_their_mean_size": 13.0}}}]}